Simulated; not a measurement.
{"series": "On oxides, SO₂Cl₂ hands one Cl to a metal atom, while the rest of it bonds to an O atom", "what_changes": "the surface", "about": "These values are gathered from the members' own records, and the series may have further members that aren't given here. A pair of members is compared in the methods that have both. The methods disagree on it if two put it in opposite orders, each by more than any stated margin, and it's otherwise too close to tell if one is within that margin. Signs are counted likewise. A percentage is null where the mean size is within the margin. Agreement between methods doesn't show that they're right.", "quantities": [{"quantity": "the barrier from the lowest earlier minimum on the surface to the saddle, in eV", "methods_and_checks": [{"for": ["amorphous SiO₂ with 1.4 free OH per nm²"], "about": "A model of a step in thermal atomic layer etching. Materials and reagents are varied systematically, so this pair needn't be a known or workable etch. A star marks what is bound to the surface. Each gas is the one written molecule, though some would condense or form dimers, as those of Al and Ga do strongly. Plane-wave PAW DFT on slabs in the DFT code, with no zero-point terms. A learned potential proposed the structures, r²SCAN+rVV10 converged them, and any other method is a single point on those. This sort of step hasn't been checked against measurements on surfaces. RPBE has no dispersion term, so can put a state that dispersion binds, as it does a large adsorbed molecule, far too high. The methods' agreement is therefore also counted without it. A value “on a cluster” is a hybrid's on the slab, corrected to the named method on a cluster that is cut from it, and so isn't independent of that hybrid's. A search with twice the effort and another seed led DFT to a highest saddle or a product over 0.1 eV lower in 8 of 28 repeated cases (by up to 1.19 eV), and to another sort of outcome in 3. On bare oxides alone, it found a lower one in 4 of 7. Products in which the halogen has also taken the site of one of the surface's O weren't sought, so the series leave out the few that turned up. "}, {"for": ["bare CoO(100)", "bare CuO(111)", "bare Cu₂O(111)", "bare MgO(100)", "bare amorphous Al₂O₃", "bare amorphous HfO₂", "bare anatase TiO₂(101)", "bare bixbyite In₂O₃(111)", "bare bixbyite Sc₂O₃(111)", "bare bixbyite Y₂O₃(111)", "bare monoclinic HfO₂(-111)", "bare monoclinic WO₃(001)", "bare monoclinic ZrO₂(-111)", "bare rutile SnO₂(110)", "bare rutile TiO₂(110)", "bare wurtzite ZnO(10-10)", "bare α-Al₂O₃(0001)", "bare α-MoO₃(010)", "bare β-Ga₂O₃(010)"], "about": "A model of a step in thermal atomic layer etching. Materials and reagents are varied systematically, so this pair needn't be a known or workable etch. A star marks what is bound to the surface. Each gas is the one written molecule, though some would condense or form dimers, as those of Al and Ga do strongly. Plane-wave PAW DFT on slabs in the DFT code, with no zero-point terms. A learned potential proposed the structures, r²SCAN+rVV10 converged them, and any other method is a single point on those. This sort of step hasn't been checked against measurements on surfaces. RPBE has no dispersion term, so can put a state that dispersion binds, as it does a large adsorbed molecule, far too high. The methods' agreement is therefore also counted without it. A search with twice the effort and another seed led DFT to a highest saddle or a product over 0.1 eV lower in 8 of 28 repeated cases (by up to 1.19 eV), and to another sort of outcome in 3. On bare oxides alone, it found a lower one in 4 of 7. Products in which the halogen has also taken the site of one of the surface's O weren't sought, so the series leave out the few that turned up. "}], "members": [{"member": "amorphous SiO₂ with 1.4 free OH per nm²", "note": "O* + SO₂Cl₂ → O–SO₂Cl* + Cl*. S goes to a bridging O of the same Si atom. The reacting Si is in a strained three-membered ring, so it's probably more reactive than most of a silica surface. It's on the prepared surface, which can rebuild to a lower form. Its own record lists a doubt.", "r²SCAN+rVV10": 2.15, "CCSD(T) on a cluster": 2.62, "HSE06-D3(BJ)": 2.42, "rev-vdW-DF2": 2.04, "RPBE": 2.3, "ωB97M-V": 2.52}, {"member": "bare CoO(100)", "note": "O* + SO₂Cl₂ → O–SO₂Cl* + Cl*. S goes to a bridging O of the same Co atom. No path was found."}, {"member": "bare CuO(111)", "note": "O* + SO₂Cl₂ → O–SO₂Cl* + Cl*. S goes to a bridging O that isn't bonded to that Cu atom. The total spin changes on the way. Other bonds changed too, so its value isn't this step's."}, {"member": "bare Cu₂O(111)", "note": "O* + SO₂Cl₂ → O–SO₂Cl* + Cl*. S goes to a bridging O that isn't bonded to that Cu atom. No path was found."}, {"member": "bare MgO(100)", "note": "O* + SO₂Cl₂ → O–SO₂Cl* + Cl*. S goes to a bridging O of the same Mg atom. The ligand lands beside the reacting atom. No path was found."}, {"member": "bare amorphous Al₂O₃", "note": "O* + SO₂Cl₂ → O–SO₂Cl* + Cl*. S goes to a bridging O of the same Al atom. Its own record lists a doubt. In the adsorbed complex, from which the barrier counts, the S is already bonded to O71. This path only forms that bond at saddle 1, so the complex first has to undo it. ", "r²SCAN+rVV10": 0.45, "HSE06-D3(BJ)": 0.54, "rev-vdW-DF2": 0.36, "RPBE": 0.22, "ωB97M-V": 0.54}, {"member": "bare amorphous HfO₂", "note": "O* + SO₂Cl₂ → O–SO₂Cl* + Cl*. S goes to a bridging O that isn't bonded to that Hf atom. Its own record lists a doubt.", "r²SCAN+rVV10": 0.37, "HSE06-D3(BJ)": 0.52, "RPBE": 0.76, "ωB97M-V": 0.6}, {"member": "bare anatase TiO₂(101)", "note": "O* + SO₂Cl₂ → O–SO₂Cl* + Cl*. S goes to a bridging O that isn't bonded to that Ti atom.", "r²SCAN+rVV10": 1.12, "HSE06-D3(BJ)": 1.17, "rev-vdW-DF2": 1.1, "RPBE": 1.48, "ωB97M-V": 1.35}, {"member": "bare bixbyite In₂O₃(111)", "note": "O* + SO₂Cl₂ → O–SO₂Cl* + Cl*. S goes to a bridging O of the same In atom. The ligand lands beside the reacting atom.", "r²SCAN+rVV10": 0.6, "HSE06-D3(BJ)": 0.55, "rev-vdW-DF2": 0.74, "RPBE": 0.91, "ωB97M-V": 0.47}, {"member": "bare bixbyite Sc₂O₃(111)", "note": "O* + SO₂Cl₂ → O–SO₂Cl* + Cl*. S goes to a bridging O of the same Sc atom. The ligand lands beside the reacting atom.", "r²SCAN+rVV10": 0.52, "HSE06-D3(BJ)": 0.56, "rev-vdW-DF2": 0.58, "RPBE": 0.96, "ωB97M-V": 0.82}, {"member": "bare bixbyite Y₂O₃(111)", "note": "O* + SO₂Cl₂ → O–SO₂Cl* + Cl*. S goes to a bridging O that isn't bonded to that Y atom. Another pose relaxed to a reacted state, so there may be an easier way. The S–O bond is already made at the path's start, so its saddle is only a later part's, and an earlier one may lie higher. Its own record lists a doubt. ", "r²SCAN+rVV10": 0.29, "HSE06-D3(BJ)": 0.34, "rev-vdW-DF2": 0.29, "RPBE": 0.35, "ωB97M-V": 0.37}, {"member": "bare monoclinic HfO₂(-111)", "note": "O* + SO₂Cl₂ → O–SO₂Cl* + Cl*. S goes to a bridging O of the same Hf atom. The ligand lands beside the reacting atom. Its own record lists a doubt. It counts from the gas bound at another site.", "r²SCAN+rVV10": 0.34, "HSE06-D3(BJ)": 0.36, "rev-vdW-DF2": 0.33, "RPBE": 0.68, "ωB97M-V": 0.46}, {"member": "bare monoclinic WO₃(001)", "note": "O* + SO₂Cl₂ → O–SO₂Cl* + Cl*. S goes to a terminal O that isn't bonded to that W atom. HSE06-D3(BJ) is less sure here. Its own record lists a doubt.", "r²SCAN+rVV10": 1.87, "HSE06-D3(BJ)": 2.39, "rev-vdW-DF2": 1.72, "RPBE": 2.08}, {"member": "bare monoclinic ZrO₂(-111)", "note": "O* + SO₂Cl₂ → O–SO₂Cl* + Cl*. S goes to a bridging O of the same Zr atom. The ligand lands beside the reacting atom. Its own record lists a doubt. It counts from the gas bound at another site.", "r²SCAN+rVV10": 0.35, "HSE06-D3(BJ)": 0.34, "rev-vdW-DF2": 0.32, "RPBE": 0.47, "ωB97M-V": 0.44}, {"member": "bare rutile SnO₂(110)", "note": "O* + SO₂Cl₂ → O–SO₂Cl* + Cl*. S goes to a bridging O that isn't bonded to that Sn atom. No path was converged up to one of its minima, so a higher saddle may lie there. Its own record lists a doubt. It counts from the gas bound at another site.", "r²SCAN+rVV10": 1.2, "HSE06-D3(BJ)": 1.38, "rev-vdW-DF2": 0.98, "RPBE": 0.96, "ωB97M-V": 1.63}, {"member": "bare rutile TiO₂(110)", "note": "O* + SO₂Cl₂ → O–SO₂Cl* + Cl*. S goes to a bridging O that isn't bonded to that Ti atom. No path was converged up to one of its minima, so a higher saddle may lie there. Its own record lists a doubt. It counts from the gas bound at another site.", "r²SCAN+rVV10": 1.76, "HSE06-D3(BJ)": 1.92, "rev-vdW-DF2": 1.56, "RPBE": 1.59, "ωB97M-V": 2.16}, {"member": "bare wurtzite ZnO(10-10)", "note": "O* + SO₂Cl₂ → O–SO₂Cl* + Cl*. S goes to a bridging O of the same Zn atom.", "HSE06-D3(BJ)": 0.49, "rev-vdW-DF2": 0.37, "RPBE": 0.58}, {"member": "bare α-Al₂O₃(0001)", "note": "O* + SO₂Cl₂ → O–SO₂Cl* + Cl*. S goes to a bridging O of the same Al atom. No path was found."}, {"member": "bare α-MoO₃(010)", "note": "O* + SO₂Cl₂ → O–SO₂Cl* + Cl*. S goes to a terminal O of the same Mo atom. HSE06-D3(BJ) is less sure here. Its own record lists a doubt.", "r²SCAN+rVV10": 2.43, "HSE06-D3(BJ)": 2.83, "rev-vdW-DF2": 2.3, "RPBE": 2.89, "ωB97M-V": 2.94}, {"member": "bare β-Ga₂O₃(010)", "note": "O* + SO₂Cl₂ → O–SO₂Cl* + Cl*. S goes to a bridging O of the same Ga atom. It's on the prepared surface, which can rebuild to a lower form.", "r²SCAN+rVV10": 0.41, "HSE06-D3(BJ)": 0.49, "rev-vdW-DF2": 0.33, "RPBE": 0.53}]}, {"quantity": "the largest rise on the whole way from the reactants to the products, any desorption included, in eV", "methods_and_checks": [{"for": ["amorphous SiO₂ with 1.4 free OH per nm²"], "about": "A model of a step in thermal atomic layer etching. Materials and reagents are varied systematically, so this pair needn't be a known or workable etch. A star marks what is bound to the surface. Each gas is the one written molecule, though some would condense or form dimers, as those of Al and Ga do strongly. Plane-wave PAW DFT on slabs in the DFT code, with no zero-point terms. A learned potential proposed the structures, r²SCAN+rVV10 converged them, and any other method is a single point on those. This sort of step hasn't been checked against measurements on surfaces. RPBE has no dispersion term, so can put a state that dispersion binds, as it does a large adsorbed molecule, far too high. The methods' agreement is therefore also counted without it. A value “on a cluster” is a hybrid's on the slab, corrected to the named method on a cluster that is cut from it, and so isn't independent of that hybrid's. A search with twice the effort and another seed led DFT to a highest saddle or a product over 0.1 eV lower in 8 of 28 repeated cases (by up to 1.19 eV), and to another sort of outcome in 3. On bare oxides alone, it found a lower one in 4 of 7. Products in which the halogen has also taken the site of one of the surface's O weren't sought, so the series leave out the few that turned up. "}, {"for": ["bare CoO(100)", "bare CuO(111)", "bare Cu₂O(111)", "bare MgO(100)", "bare amorphous Al₂O₃", "bare amorphous HfO₂", "bare anatase TiO₂(101)", "bare bixbyite In₂O₃(111)", "bare bixbyite Sc₂O₃(111)", "bare bixbyite Y₂O₃(111)", "bare monoclinic HfO₂(-111)", "bare monoclinic WO₃(001)", "bare monoclinic ZrO₂(-111)", "bare rutile SnO₂(110)", "bare rutile TiO₂(110)", "bare wurtzite ZnO(10-10)", "bare α-Al₂O₃(0001)", "bare α-MoO₃(010)", "bare β-Ga₂O₃(010)"], "about": "A model of a step in thermal atomic layer etching. Materials and reagents are varied systematically, so this pair needn't be a known or workable etch. A star marks what is bound to the surface. Each gas is the one written molecule, though some would condense or form dimers, as those of Al and Ga do strongly. Plane-wave PAW DFT on slabs in the DFT code, with no zero-point terms. A learned potential proposed the structures, r²SCAN+rVV10 converged them, and any other method is a single point on those. This sort of step hasn't been checked against measurements on surfaces. RPBE has no dispersion term, so can put a state that dispersion binds, as it does a large adsorbed molecule, far too high. The methods' agreement is therefore also counted without it. A search with twice the effort and another seed led DFT to a highest saddle or a product over 0.1 eV lower in 8 of 28 repeated cases (by up to 1.19 eV), and to another sort of outcome in 3. On bare oxides alone, it found a lower one in 4 of 7. Products in which the halogen has also taken the site of one of the surface's O weren't sought, so the series leave out the few that turned up. "}], "members": [{"member": "amorphous SiO₂ with 1.4 free OH per nm²", "note": "O* + SO₂Cl₂ → O–SO₂Cl* + Cl*. S goes to a bridging O of the same Si atom. The reacting Si is in a strained three-membered ring, so it's probably more reactive than most of a silica surface. It's on the prepared surface, which can rebuild to a lower form. Its own record lists a doubt.", "r²SCAN+rVV10": 2.15, "CCSD(T) on a cluster": 2.62, "HSE06-D3(BJ)": 2.42, "rev-vdW-DF2": 2.04, "RPBE": 2.59, "ωB97M-V": 2.52}, {"member": "bare CoO(100)", "note": "O* + SO₂Cl₂ → O–SO₂Cl* + Cl*. S goes to a bridging O of the same Co atom. No path was found."}, {"member": "bare CuO(111)", "note": "O* + SO₂Cl₂ → O–SO₂Cl* + Cl*. S goes to a bridging O that isn't bonded to that Cu atom. The total spin changes on the way. Other bonds changed too, so its value isn't this step's."}, {"member": "bare Cu₂O(111)", "note": "O* + SO₂Cl₂ → O–SO₂Cl* + Cl*. S goes to a bridging O that isn't bonded to that Cu atom. No path was found."}, {"member": "bare MgO(100)", "note": "O* + SO₂Cl₂ → O–SO₂Cl* + Cl*. S goes to a bridging O of the same Mg atom. The ligand lands beside the reacting atom. No path was found."}, {"member": "bare amorphous Al₂O₃", "note": "O* + SO₂Cl₂ → O–SO₂Cl* + Cl*. S goes to a bridging O of the same Al atom. Its own record lists a doubt. In the adsorbed complex, from which the barrier counts, the S is already bonded to O71. This path only forms that bond at saddle 1, so the complex first has to undo it. ", "r²SCAN+rVV10": 0.45, "HSE06-D3(BJ)": 0.54, "rev-vdW-DF2": 0.36, "RPBE": 0.4, "ωB97M-V": 0.54}, {"member": "bare amorphous HfO₂", "note": "O* + SO₂Cl₂ → O–SO₂Cl* + Cl*. S goes to a bridging O that isn't bonded to that Hf atom. Its own record lists a doubt.", "r²SCAN+rVV10": 0.37, "HSE06-D3(BJ)": 0.52, "RPBE": 0.92, "ωB97M-V": 0.6}, {"member": "bare anatase TiO₂(101)", "note": "O* + SO₂Cl₂ → O–SO₂Cl* + Cl*. S goes to a bridging O that isn't bonded to that Ti atom.", "r²SCAN+rVV10": 1.12, "HSE06-D3(BJ)": 1.17, "rev-vdW-DF2": 1.1, "RPBE": 1.66, "ωB97M-V": 1.35}, {"member": "bare bixbyite In₂O₃(111)", "note": "O* + SO₂Cl₂ → O–SO₂Cl* + Cl*. S goes to a bridging O of the same In atom. The ligand lands beside the reacting atom.", "r²SCAN+rVV10": 0.6, "HSE06-D3(BJ)": 0.55, "rev-vdW-DF2": 0.74, "RPBE": 1.16, "ωB97M-V": 0.47}, {"member": "bare bixbyite Sc₂O₃(111)", "note": "O* + SO₂Cl₂ → O–SO₂Cl* + Cl*. S goes to a bridging O of the same Sc atom. The ligand lands beside the reacting atom.", "r²SCAN+rVV10": 0.52, "HSE06-D3(BJ)": 0.56, "rev-vdW-DF2": 0.58, "RPBE": 1.02, "ωB97M-V": 0.82}, {"member": "bare bixbyite Y₂O₃(111)", "note": "O* + SO₂Cl₂ → O–SO₂Cl* + Cl*. S goes to a bridging O that isn't bonded to that Y atom. Another pose relaxed to a reacted state, so there may be an easier way. The S–O bond is already made at the path's start, so its saddle is only a later part's, and an earlier one may lie higher. Its own record lists a doubt. ", "r²SCAN+rVV10": 0.29, "HSE06-D3(BJ)": 0.34, "rev-vdW-DF2": 0.29, "RPBE": 0.48, "ωB97M-V": 0.37}, {"member": "bare monoclinic HfO₂(-111)", "note": "O* + SO₂Cl₂ → O–SO₂Cl* + Cl*. S goes to a bridging O of the same Hf atom. The ligand lands beside the reacting atom. Its own record lists a doubt. It counts from the gas bound at another site.", "r²SCAN+rVV10": 0.34, "HSE06-D3(BJ)": 0.36, "rev-vdW-DF2": 0.33, "RPBE": 0.94, "ωB97M-V": 0.46}, {"member": "bare monoclinic WO₃(001)", "note": "O* + SO₂Cl₂ → O–SO₂Cl* + Cl*. S goes to a terminal O that isn't bonded to that W atom. HSE06-D3(BJ) is less sure here. Its own record lists a doubt.", "r²SCAN+rVV10": 1.87, "HSE06-D3(BJ)": 2.39, "rev-vdW-DF2": 1.72, "RPBE": 2.41}, {"member": "bare monoclinic ZrO₂(-111)", "note": "O* + SO₂Cl₂ → O–SO₂Cl* + Cl*. S goes to a bridging O of the same Zr atom. The ligand lands beside the reacting atom. Its own record lists a doubt. It counts from the gas bound at another site.", "r²SCAN+rVV10": 0.35, "HSE06-D3(BJ)": 0.34, "rev-vdW-DF2": 0.32, "RPBE": 0.74, "ωB97M-V": 0.44}, {"member": "bare rutile SnO₂(110)", "note": "O* + SO₂Cl₂ → O–SO₂Cl* + Cl*. S goes to a bridging O that isn't bonded to that Sn atom. No path was converged up to one of its minima, so a higher saddle may lie there. Its own record lists a doubt. It counts from the gas bound at another site.", "r²SCAN+rVV10": 1.2, "HSE06-D3(BJ)": 1.38, "rev-vdW-DF2": 0.98, "RPBE": 1.06, "ωB97M-V": 1.63}, {"member": "bare rutile TiO₂(110)", "note": "O* + SO₂Cl₂ → O–SO₂Cl* + Cl*. S goes to a bridging O that isn't bonded to that Ti atom. No path was converged up to one of its minima, so a higher saddle may lie there. Its own record lists a doubt. It counts from the gas bound at another site.", "r²SCAN+rVV10": 1.76, "HSE06-D3(BJ)": 1.92, "rev-vdW-DF2": 1.56, "RPBE": 1.85, "ωB97M-V": 2.16}, {"member": "bare wurtzite ZnO(10-10)", "note": "O* + SO₂Cl₂ → O–SO₂Cl* + Cl*. S goes to a bridging O of the same Zn atom.", "HSE06-D3(BJ)": 0.49, "rev-vdW-DF2": 0.37, "RPBE": 0.75}, {"member": "bare α-Al₂O₃(0001)", "note": "O* + SO₂Cl₂ → O–SO₂Cl* + Cl*. S goes to a bridging O of the same Al atom. No path was found."}, {"member": "bare α-MoO₃(010)", "note": "O* + SO₂Cl₂ → O–SO₂Cl* + Cl*. S goes to a terminal O of the same Mo atom. HSE06-D3(BJ) is less sure here. Its own record lists a doubt.", "r²SCAN+rVV10": 2.43, "HSE06-D3(BJ)": 2.83, "rev-vdW-DF2": 2.3, "RPBE": 3.23, "ωB97M-V": 2.94}, {"member": "bare β-Ga₂O₃(010)", "note": "O* + SO₂Cl₂ → O–SO₂Cl* + Cl*. S goes to a bridging O of the same Ga atom. It's on the prepared surface, which can rebuild to a lower form.", "r²SCAN+rVV10": 0.41, "HSE06-D3(BJ)": 0.49, "rev-vdW-DF2": 0.33, "RPBE": 0.64}]}, {"quantity": "the saddle's energy from the gas, in eV", "methods_and_checks": [{"for": ["amorphous SiO₂ with 1.4 free OH per nm²"], "about": "A model of a step in thermal atomic layer etching. Materials and reagents are varied systematically, so this pair needn't be a known or workable etch. A star marks what is bound to the surface. Each gas is the one written molecule, though some would condense or form dimers, as those of Al and Ga do strongly. Plane-wave PAW DFT on slabs in the DFT code, with no zero-point terms. A learned potential proposed the structures, r²SCAN+rVV10 converged them, and any other method is a single point on those. This sort of step hasn't been checked against measurements on surfaces. RPBE has no dispersion term, so can put a state that dispersion binds, as it does a large adsorbed molecule, far too high. The methods' agreement is therefore also counted without it. A value “on a cluster” is a hybrid's on the slab, corrected to the named method on a cluster that is cut from it, and so isn't independent of that hybrid's. A search with twice the effort and another seed led DFT to a highest saddle or a product over 0.1 eV lower in 8 of 28 repeated cases (by up to 1.19 eV), and to another sort of outcome in 3. On bare oxides alone, it found a lower one in 4 of 7. Products in which the halogen has also taken the site of one of the surface's O weren't sought, so the series leave out the few that turned up. "}, {"for": ["bare CoO(100)", "bare CuO(111)", "bare Cu₂O(111)", "bare MgO(100)", "bare amorphous Al₂O₃", "bare amorphous HfO₂", "bare anatase TiO₂(101)", "bare bixbyite In₂O₃(111)", "bare bixbyite Sc₂O₃(111)", "bare bixbyite Y₂O₃(111)", "bare monoclinic HfO₂(-111)", "bare monoclinic WO₃(001)", "bare monoclinic ZrO₂(-111)", "bare rutile SnO₂(110)", "bare rutile TiO₂(110)", "bare wurtzite ZnO(10-10)", "bare α-Al₂O₃(0001)", "bare α-MoO₃(010)", "bare β-Ga₂O₃(010)"], "about": "A model of a step in thermal atomic layer etching. Materials and reagents are varied systematically, so this pair needn't be a known or workable etch. A star marks what is bound to the surface. Each gas is the one written molecule, though some would condense or form dimers, as those of Al and Ga do strongly. Plane-wave PAW DFT on slabs in the DFT code, with no zero-point terms. A learned potential proposed the structures, r²SCAN+rVV10 converged them, and any other method is a single point on those. This sort of step hasn't been checked against measurements on surfaces. RPBE has no dispersion term, so can put a state that dispersion binds, as it does a large adsorbed molecule, far too high. The methods' agreement is therefore also counted without it. A search with twice the effort and another seed led DFT to a highest saddle or a product over 0.1 eV lower in 8 of 28 repeated cases (by up to 1.19 eV), and to another sort of outcome in 3. On bare oxides alone, it found a lower one in 4 of 7. Products in which the halogen has also taken the site of one of the surface's O weren't sought, so the series leave out the few that turned up. "}], "members": [{"member": "amorphous SiO₂ with 1.4 free OH per nm²", "note": "O* + SO₂Cl₂ → O–SO₂Cl* + Cl*. S goes to a bridging O of the same Si atom. The reacting Si is in a strained three-membered ring, so it's probably more reactive than most of a silica surface. It's on the prepared surface, which can rebuild to a lower form. Its own record lists a doubt.", "r²SCAN+rVV10": 1.52, "CCSD(T) on a cluster": 1.94, "HSE06-D3(BJ)": 1.71, "rev-vdW-DF2": 1.51, "RPBE": 2.59, "ωB97M-V": 1.84}, {"member": "bare CoO(100)", "note": "O* + SO₂Cl₂ → O–SO₂Cl* + Cl*. S goes to a bridging O of the same Co atom. No path was found."}, {"member": "bare CuO(111)", "note": "O* + SO₂Cl₂ → O–SO₂Cl* + Cl*. S goes to a bridging O that isn't bonded to that Cu atom. The total spin changes on the way. RPBE and rev-vdW-DF2 are less sure here. Its own record lists a doubt.", "r²SCAN+rVV10": -0.66, "rev-vdW-DF2": -0.41, "RPBE": 0.42}, {"member": "bare Cu₂O(111)", "note": "O* + SO₂Cl₂ → O–SO₂Cl* + Cl*. S goes to a bridging O that isn't bonded to that Cu atom. No path was found."}, {"member": "bare MgO(100)", "note": "O* + SO₂Cl₂ → O–SO₂Cl* + Cl*. S goes to a bridging O of the same Mg atom. The ligand lands beside the reacting atom. No path was found."}, {"member": "bare amorphous Al₂O₃", "note": "O* + SO₂Cl₂ → O–SO₂Cl* + Cl*. S goes to a bridging O of the same Al atom. Its own record lists a doubt.", "r²SCAN+rVV10": -0.51, "HSE06-D3(BJ)": -0.51, "rev-vdW-DF2": -0.39, "RPBE": 0.4, "ωB97M-V": -0.42}, {"member": "bare amorphous HfO₂", "note": "O* + SO₂Cl₂ → O–SO₂Cl* + Cl*. S goes to a bridging O that isn't bonded to that Hf atom. Its own record lists a doubt.", "r²SCAN+rVV10": -0.64, "HSE06-D3(BJ)": -0.6, "rev-vdW-DF2": -0.36, "RPBE": 0.92, "ωB97M-V": -0.53}, {"member": "bare anatase TiO₂(101)", "note": "O* + SO₂Cl₂ → O–SO₂Cl* + Cl*. S goes to a bridging O that isn't bonded to that Ti atom.", "r²SCAN+rVV10": 0.45, "HSE06-D3(BJ)": 0.38, "rev-vdW-DF2": 0.58, "RPBE": 1.66, "ωB97M-V": 0.6}, {"member": "bare bixbyite In₂O₃(111)", "note": "O* + SO₂Cl₂ → O–SO₂Cl* + Cl*. S goes to a bridging O of the same In atom. The ligand lands beside the reacting atom.", "r²SCAN+rVV10": -0.38, "HSE06-D3(BJ)": -0.32, "rev-vdW-DF2": 0.01, "RPBE": 1.16, "ωB97M-V": -0.3}, {"member": "bare bixbyite Sc₂O₃(111)", "note": "O* + SO₂Cl₂ → O–SO₂Cl* + Cl*. S goes to a bridging O of the same Sc atom. The ligand lands beside the reacting atom.", "r²SCAN+rVV10": -0.4, "HSE06-D3(BJ)": -0.48, "rev-vdW-DF2": -0.16, "RPBE": 1.02, "ωB97M-V": -0.21}, {"member": "bare bixbyite Y₂O₃(111)", "note": "O* + SO₂Cl₂ → O–SO₂Cl* + Cl*. S goes to a bridging O that isn't bonded to that Y atom. Another pose relaxed to a reacted state, so there may be an easier way. The S–O bond is already made at the path's start, so its saddle is only a later part's, and an earlier one may lie higher. Its own record lists a doubt. ", "r²SCAN+rVV10": -0.84, "HSE06-D3(BJ)": -0.94, "rev-vdW-DF2": -0.59, "RPBE": 0.48, "ωB97M-V": -0.67}, {"member": "bare monoclinic HfO₂(-111)", "note": "O* + SO₂Cl₂ → O–SO₂Cl* + Cl*. S goes to a bridging O of the same Hf atom. The ligand lands beside the reacting atom. Its own record lists a doubt.", "r²SCAN+rVV10": -0.65, "HSE06-D3(BJ)": -0.65, "rev-vdW-DF2": -0.41, "RPBE": 0.94, "ωB97M-V": -0.64}, {"member": "bare monoclinic WO₃(001)", "note": "O* + SO₂Cl₂ → O–SO₂Cl* + Cl*. S goes to a terminal O that isn't bonded to that W atom. HSE06-D3(BJ) is less sure here. Its own record lists a doubt.", "r²SCAN+rVV10": 1.05, "HSE06-D3(BJ)": 1.54, "rev-vdW-DF2": 1.11, "RPBE": 2.41}, {"member": "bare monoclinic ZrO₂(-111)", "note": "O* + SO₂Cl₂ → O–SO₂Cl* + Cl*. S goes to a bridging O of the same Zr atom. The ligand lands beside the reacting atom. Its own record lists a doubt.", "r²SCAN+rVV10": -0.6, "HSE06-D3(BJ)": -0.66, "rev-vdW-DF2": -0.42, "RPBE": 0.74, "ωB97M-V": -0.62}, {"member": "bare rutile SnO₂(110)", "note": "O* + SO₂Cl₂ → O–SO₂Cl* + Cl*. S goes to a bridging O that isn't bonded to that Sn atom. No path was converged up to one of its minima, so a higher saddle may lie there. Its own record lists a doubt.", "r²SCAN+rVV10": -0.04, "HSE06-D3(BJ)": 0.11, "rev-vdW-DF2": 0.09, "RPBE": 1.06, "ωB97M-V": 0.2}, {"member": "bare rutile TiO₂(110)", "note": "O* + SO₂Cl₂ → O–SO₂Cl* + Cl*. S goes to a bridging O that isn't bonded to that Ti atom. No path was converged up to one of its minima, so a higher saddle may lie there. Its own record lists a doubt.", "r²SCAN+rVV10": 0.76, "HSE06-D3(BJ)": 0.84, "rev-vdW-DF2": 0.78, "RPBE": 1.85, "ωB97M-V": 1.06}, {"member": "bare wurtzite ZnO(10-10)", "note": "O* + SO₂Cl₂ → O–SO₂Cl* + Cl*. S goes to a bridging O of the same Zn atom.", "r²SCAN+rVV10": -0.38, "HSE06-D3(BJ)": -0.3, "rev-vdW-DF2": -0.21, "RPBE": 0.75}, {"member": "bare α-Al₂O₃(0001)", "note": "O* + SO₂Cl₂ → O–SO₂Cl* + Cl*. S goes to a bridging O of the same Al atom. No path was found."}, {"member": "bare α-MoO₃(010)", "note": "O* + SO₂Cl₂ → O–SO₂Cl* + Cl*. S goes to a terminal O of the same Mo atom. HSE06-D3(BJ) is less sure here. Its own record lists a doubt.", "r²SCAN+rVV10": 2.05, "HSE06-D3(BJ)": 2.42, "rev-vdW-DF2": 2.03, "RPBE": 3.23, "ωB97M-V": 2.53}, {"member": "bare β-Ga₂O₃(010)", "note": "O* + SO₂Cl₂ → O–SO₂Cl* + Cl*. S goes to a bridging O of the same Ga atom. It's on the prepared surface, which can rebuild to a lower form.", "r²SCAN+rVV10": -0.68, "HSE06-D3(BJ)": -0.56, "rev-vdW-DF2": -0.44, "RPBE": 0.64}]}, {"quantity": "the adsorption energy, in eV", "methods_and_checks": [{"for": ["amorphous SiO₂ with 1.4 free OH per nm²"], "about": "A model of a step in thermal atomic layer etching. Materials and reagents are varied systematically, so this pair needn't be a known or workable etch. A star marks what is bound to the surface. Each gas is the one written molecule, though some would condense or form dimers, as those of Al and Ga do strongly. Plane-wave PAW DFT on slabs in the DFT code, with no zero-point terms. A learned potential proposed the structures, r²SCAN+rVV10 converged them, and any other method is a single point on those. This sort of step hasn't been checked against measurements on surfaces. RPBE has no dispersion term, so can put a state that dispersion binds, as it does a large adsorbed molecule, far too high. The methods' agreement is therefore also counted without it. A value “on a cluster” is a hybrid's on the slab, corrected to the named method on a cluster that is cut from it, and so isn't independent of that hybrid's. A search with twice the effort and another seed led DFT to a highest saddle or a product over 0.1 eV lower in 8 of 28 repeated cases (by up to 1.19 eV), and to another sort of outcome in 3. On bare oxides alone, it found a lower one in 4 of 7. Products in which the halogen has also taken the site of one of the surface's O weren't sought, so the series leave out the few that turned up. "}, {"for": ["bare CuO(111)", "bare amorphous Al₂O₃", "bare amorphous HfO₂", "bare anatase TiO₂(101)", "bare bixbyite In₂O₃(111)", "bare bixbyite Sc₂O₃(111)", "bare bixbyite Y₂O₃(111)", "bare monoclinic HfO₂(-111)", "bare monoclinic WO₃(001)", "bare monoclinic ZrO₂(-111)", "bare rutile SnO₂(110)", "bare rutile TiO₂(110)", "bare wurtzite ZnO(10-10)", "bare α-Al₂O₃(0001)", "bare α-MoO₃(010)", "bare β-Ga₂O₃(010)"], "about": "A model of a step in thermal atomic layer etching. Materials and reagents are varied systematically, so this pair needn't be a known or workable etch. A star marks what is bound to the surface. Each gas is the one written molecule, though some would condense or form dimers, as those of Al and Ga do strongly. Plane-wave PAW DFT on slabs in the DFT code, with no zero-point terms. A learned potential proposed the structures, r²SCAN+rVV10 converged them, and any other method is a single point on those. This sort of step hasn't been checked against measurements on surfaces. RPBE has no dispersion term, so can put a state that dispersion binds, as it does a large adsorbed molecule, far too high. The methods' agreement is therefore also counted without it. A search with twice the effort and another seed led DFT to a highest saddle or a product over 0.1 eV lower in 8 of 28 repeated cases (by up to 1.19 eV), and to another sort of outcome in 3. On bare oxides alone, it found a lower one in 4 of 7. Products in which the halogen has also taken the site of one of the surface's O weren't sought, so the series leave out the few that turned up. "}], "members": [{"member": "amorphous SiO₂ with 1.4 free OH per nm²", "note": "O* + SO₂Cl₂ → O–SO₂Cl* + Cl*. The reacting Si is in a strained three-membered ring, so it's probably more reactive than most of a silica surface. It's on the prepared surface, which can rebuild to a lower form. Its own record lists a doubt.", "r²SCAN+rVV10": -0.63, "CCSD(T) on a cluster": -0.68, "HSE06-D3(BJ)": -0.71, "rev-vdW-DF2": -0.53, "RPBE": 0.29, "ωB97M-V": -0.67}, {"member": "bare CuO(111)", "note": "O* + SO₂Cl₂ → O–SO₂Cl* + Cl*. RPBE and rev-vdW-DF2 are less sure here. Its own record lists a doubt.", "r²SCAN+rVV10": -0.71, "HSE06-D3(BJ)": -0.74, "rev-vdW-DF2": -0.35, "RPBE": 0.47}, {"member": "bare amorphous Al₂O₃", "note": "O* + SO₂Cl₂ → O–SO₂Cl* + Cl*. The gas is bound as an adduct, by its S to the surface's O. Its own record lists a doubt.", "r²SCAN+rVV10": -0.96, "HSE06-D3(BJ)": -1.05, "rev-vdW-DF2": -0.75, "RPBE": 0.19, "ωB97M-V": -0.96}, {"member": "bare amorphous HfO₂", "note": "O* + SO₂Cl₂ → O–SO₂Cl* + Cl*. Its own record lists a doubt.", "r²SCAN+rVV10": -1.01, "HSE06-D3(BJ)": -1.12, "rev-vdW-DF2": -0.79, "RPBE": 0.16, "ωB97M-V": -1.13}, {"member": "bare anatase TiO₂(101)", "note": "O* + SO₂Cl₂ → O–SO₂Cl* + Cl*.", "r²SCAN+rVV10": -0.67, "HSE06-D3(BJ)": -0.79, "rev-vdW-DF2": -0.52, "RPBE": 0.18, "ωB97M-V": -0.74}, {"member": "bare bixbyite In₂O₃(111)", "note": "O* + SO₂Cl₂ → O–SO₂Cl* + Cl*. The ligand lands beside the reacting atom.", "r²SCAN+rVV10": -0.97, "HSE06-D3(BJ)": -0.88, "rev-vdW-DF2": -0.73, "RPBE": 0.25, "ωB97M-V": -0.77}, {"member": "bare bixbyite Sc₂O₃(111)", "note": "O* + SO₂Cl₂ → O–SO₂Cl* + Cl*. The ligand lands beside the reacting atom.", "r²SCAN+rVV10": -0.92, "HSE06-D3(BJ)": -1.04, "rev-vdW-DF2": -0.74, "RPBE": 0.06, "ωB97M-V": -1.03}, {"member": "bare bixbyite Y₂O₃(111)", "note": "O* + SO₂Cl₂ → O–SO₂Cl* + Cl*. The gas is bound as an adduct, by its S to the surface's O. Its own record lists a doubt.", "r²SCAN+rVV10": -1.13, "HSE06-D3(BJ)": -1.28, "rev-vdW-DF2": -0.88, "RPBE": 0.13, "ωB97M-V": -1.04}, {"member": "bare monoclinic HfO₂(-111)", "note": "O* + SO₂Cl₂ → O–SO₂Cl* + Cl*. The gas is bound as an adduct, by its S to the surface's O. The ligand lands beside the reacting atom. Its own record lists a doubt.", "r²SCAN+rVV10": -1.01, "HSE06-D3(BJ)": -1.09, "rev-vdW-DF2": -0.67, "RPBE": 0.68, "ωB97M-V": -0.94}, {"member": "bare monoclinic WO₃(001)", "note": "O* + SO₂Cl₂ → O–SO₂Cl* + Cl*. HSE06-D3(BJ) is less sure here. Its own record lists a doubt.", "r²SCAN+rVV10": -0.82, "HSE06-D3(BJ)": -0.85, "rev-vdW-DF2": -0.61, "RPBE": 0.33}, {"member": "bare monoclinic ZrO₂(-111)", "note": "O* + SO₂Cl₂ → O–SO₂Cl* + Cl*. The gas is bound as an adduct, by its S to the surface's O. The ligand lands beside the reacting atom. Its own record lists a doubt.", "r²SCAN+rVV10": -0.99, "HSE06-D3(BJ)": -1.18, "rev-vdW-DF2": -0.72, "RPBE": 0.58, "ωB97M-V": -1.0}, {"member": "bare rutile SnO₂(110)", "note": "O* + SO₂Cl₂ → O–SO₂Cl* + Cl*. Its own record lists a doubt.", "r²SCAN+rVV10": -1.24, "HSE06-D3(BJ)": -1.27, "rev-vdW-DF2": -0.89, "RPBE": 0.1, "ωB97M-V": -1.43}, {"member": "bare rutile TiO₂(110)", "note": "O* + SO₂Cl₂ → O–SO₂Cl* + Cl*. Its own record lists a doubt.", "r²SCAN+rVV10": -1.0, "HSE06-D3(BJ)": -1.08, "rev-vdW-DF2": -0.78, "RPBE": 0.26, "ωB97M-V": -1.1}, {"member": "bare wurtzite ZnO(10-10)", "note": "O* + SO₂Cl₂ → O–SO₂Cl* + Cl*.", "r²SCAN+rVV10": -0.81, "HSE06-D3(BJ)": -0.79, "rev-vdW-DF2": -0.58, "RPBE": 0.17}, {"member": "bare α-Al₂O₃(0001)", "note": "O* + SO₂Cl₂ → O–SO₂Cl* + Cl*. Its own record lists a doubt.", "r²SCAN+rVV10": -1.14, "HSE06-D3(BJ)": -1.29, "rev-vdW-DF2": -0.96, "RPBE": -0.14, "ωB97M-V": -1.22}, {"member": "bare α-MoO₃(010)", "note": "O* + SO₂Cl₂ → O–SO₂Cl* + Cl*. HSE06-D3(BJ) is less sure here. Its own record lists a doubt.", "r²SCAN+rVV10": -0.38, "HSE06-D3(BJ)": -0.41, "rev-vdW-DF2": -0.27, "RPBE": 0.34, "ωB97M-V": -0.41}, {"member": "bare β-Ga₂O₃(010)", "note": "O* + SO₂Cl₂ → O–SO₂Cl* + Cl*. It's on the prepared surface, which can rebuild to a lower form.", "r²SCAN+rVV10": -1.09, "HSE06-D3(BJ)": -1.05, "rev-vdW-DF2": -0.77, "RPBE": 0.11}], "agreement": {"margin": 0.03, "all methods but CCSD(T) on a cluster and RPBE": {"on_each_member's_sign": {"agree": 17, "disagree": 0}, "on_each_pair's_order": {"agree": 100, "disagree": 15, "too_close_to_tell": 21}}, "all methods": {"on_each_member's_sign": {"agree": 1, "disagree": 16}, "on_each_pair's_order": {"agree": 70, "disagree": 44, "too_close_to_tell": 22}}, "HSE06-D3(BJ) against r²SCAN+rVV10": {"on_each_member's_sign": {"agree": 17, "disagree": 0}, "on_each_pair's_order": {"agree": 109, "disagree": 5, "too_close_to_tell": 22}, "mean_difference": -0.0671, "mean_absolute_difference_as_percent_of_the_mean_size": 9.3, "mean_absolute_difference_in_changes_between_members_as_percent_of_their_mean_size": 34.6}, "rev-vdW-DF2 against r²SCAN+rVV10": {"on_each_member's_sign": {"agree": 17, "disagree": 0}, "on_each_pair's_order": {"agree": 108, "disagree": 6, "too_close_to_tell": 22}, "mean_difference": 0.232, "mean_absolute_difference_as_percent_of_the_mean_size": 25.5, "mean_absolute_difference_in_changes_between_members_as_percent_of_their_mean_size": 36.9}, "ωB97M-V against r²SCAN+rVV10": {"on_each_member's_sign": {"agree": 13, "disagree": 0}, "on_each_pair's_order": {"agree": 58, "disagree": 5, "too_close_to_tell": 15}, "mean_difference": -0.03, "mean_absolute_difference_as_percent_of_the_mean_size": 9.2, "mean_absolute_difference_in_changes_between_members_as_percent_of_their_mean_size": 46.1}, "RPBE against r²SCAN+rVV10": {"on_each_member's_sign": {"agree": 1, "disagree": 16}, "on_each_pair's_order": {"agree": 78, "disagree": 34, "too_close_to_tell": 24}, "mean_difference": 1.16, "mean_absolute_difference_as_percent_of_the_mean_size": 126.9, "mean_absolute_difference_in_changes_between_members_as_percent_of_their_mean_size": 111.8}}}, {"quantity": "the reaction energy, in eV", "methods_and_checks": [{"for": ["amorphous SiO₂ with 1.4 free OH per nm²"], "about": "A model of a step in thermal atomic layer etching. Materials and reagents are varied systematically, so this pair needn't be a known or workable etch. A star marks what is bound to the surface. Each gas is the one written molecule, though some would condense or form dimers, as those of Al and Ga do strongly. Plane-wave PAW DFT on slabs in the DFT code, with no zero-point terms. A learned potential proposed the structures, r²SCAN+rVV10 converged them, and any other method is a single point on those. This sort of step hasn't been checked against measurements on surfaces. RPBE has no dispersion term, so can put a state that dispersion binds, as it does a large adsorbed molecule, far too high. The methods' agreement is therefore also counted without it. A value “on a cluster” is a hybrid's on the slab, corrected to the named method on a cluster that is cut from it, and so isn't independent of that hybrid's. A search with twice the effort and another seed led DFT to a highest saddle or a product over 0.1 eV lower in 8 of 28 repeated cases (by up to 1.19 eV), and to another sort of outcome in 3. On bare oxides alone, it found a lower one in 4 of 7. Products in which the halogen has also taken the site of one of the surface's O weren't sought, so the series leave out the few that turned up. "}, {"for": ["bare CoO(100)", "bare CuO(111)", "bare Cu₂O(111)", "bare MgO(100)", "bare amorphous Al₂O₃", "bare amorphous HfO₂", "bare anatase TiO₂(101)", "bare bixbyite In₂O₃(111)", "bare bixbyite Sc₂O₃(111)", "bare bixbyite Y₂O₃(111)", "bare monoclinic HfO₂(-111)", "bare monoclinic WO₃(001)", "bare monoclinic ZrO₂(-111)", "bare rutile SnO₂(110)", "bare rutile TiO₂(110)", "bare wurtzite ZnO(10-10)", "bare α-Al₂O₃(0001)", "bare α-MoO₃(010)", "bare β-Ga₂O₃(010)"], "about": "A model of a step in thermal atomic layer etching. Materials and reagents are varied systematically, so this pair needn't be a known or workable etch. A star marks what is bound to the surface. Each gas is the one written molecule, though some would condense or form dimers, as those of Al and Ga do strongly. Plane-wave PAW DFT on slabs in the DFT code, with no zero-point terms. A learned potential proposed the structures, r²SCAN+rVV10 converged them, and any other method is a single point on those. This sort of step hasn't been checked against measurements on surfaces. RPBE has no dispersion term, so can put a state that dispersion binds, as it does a large adsorbed molecule, far too high. The methods' agreement is therefore also counted without it. A search with twice the effort and another seed led DFT to a highest saddle or a product over 0.1 eV lower in 8 of 28 repeated cases (by up to 1.19 eV), and to another sort of outcome in 3. On bare oxides alone, it found a lower one in 4 of 7. Products in which the halogen has also taken the site of one of the surface's O weren't sought, so the series leave out the few that turned up. "}], "members": [{"member": "amorphous SiO₂ with 1.4 free OH per nm²", "note": "O* + SO₂Cl₂ → O–SO₂Cl* + Cl*. The reacting Si is in a strained three-membered ring, so it's probably more reactive than most of a silica surface. It's on the prepared surface, which can rebuild to a lower form. It's to the lowest product that was found, and not the path's own. Its own record lists a doubt.", "r²SCAN+rVV10": -1.71, "HSE06-D3(BJ)": -1.83, "rev-vdW-DF2": -1.3, "RPBE": -0.38, "ωB97M-V": -1.78}, {"member": "bare CoO(100)", "note": "O* + SO₂Cl₂ → O–SO₂Cl* + Cl*. In its product 3 of the slab's own bonds to O have also parted. HSE06-D3(BJ) is less sure here. Its own record lists a doubt.", "r²SCAN+rVV10": -2.2, "HSE06-D3(BJ)": -2.07, "rev-vdW-DF2": -2.29, "RPBE": -1.09}, {"member": "bare CuO(111)", "note": "O* + SO₂Cl₂ → O–SO₂Cl* + Cl*. In its product 2 of the slab's own bonds to O have also parted. RPBE and rev-vdW-DF2 are less sure here. It's to the lowest product that was found, and not the path's own. Its own record lists a doubt. r²SCAN+rVV10 chose that product, and in HSE06-D3(BJ) the path's own is lower.", "r²SCAN+rVV10": -2.75, "rev-vdW-DF2": -2.34, "RPBE": -1.47}, {"member": "bare Cu₂O(111)", "note": "O* + SO₂Cl₂ → O–SO₂Cl* + Cl*. In its product 2 of the slab's own bonds to O have also parted. Its own record lists a doubt.", "r²SCAN+rVV10": -2.98, "HSE06-D3(BJ)": -2.82, "rev-vdW-DF2": -2.41, "RPBE": -1.53}, {"member": "bare MgO(100)", "note": "O* + SO₂Cl₂ → O–SO₂Cl* + Cl*. The ligand lands beside the reacting atom.", "r²SCAN+rVV10": -1.72, "HSE06-D3(BJ)": -2.04, "rev-vdW-DF2": -1.36, "RPBE": -0.49, "ωB97M-V": -1.75}, {"member": "bare amorphous Al₂O₃", "note": "O* + SO₂Cl₂ → O–SO₂Cl* + Cl*. It's to the lowest product that was found, and not the path's own. In that product the ligand is mainly on another metal atom than the reacting one. Its own record lists a doubt.", "r²SCAN+rVV10": -3.14, "HSE06-D3(BJ)": -3.3, "rev-vdW-DF2": -2.79, "RPBE": -1.95, "ωB97M-V": -3.36}, {"member": "bare amorphous HfO₂", "note": "O* + SO₂Cl₂ → O–SO₂Cl* + Cl*. It's to the lowest product that was found, and not the path's own. Its own record lists a doubt.", "r²SCAN+rVV10": -3.98, "HSE06-D3(BJ)": -4.19, "rev-vdW-DF2": -3.38, "RPBE": -2.19, "ωB97M-V": -4.22}, {"member": "bare anatase TiO₂(101)", "note": "O* + SO₂Cl₂ → O–SO₂Cl* + Cl*. It's to the lowest product that was found, and not the path's own.", "r²SCAN+rVV10": -2.02, "HSE06-D3(BJ)": -2.2, "rev-vdW-DF2": -1.54, "RPBE": -0.39, "ωB97M-V": -2.18}, {"member": "bare bixbyite In₂O₃(111)", "note": "O* + SO₂Cl₂ → O–SO₂Cl* + Cl*. It's to the lowest product that was found, and not the path's own. In that product the ligand is mainly on another metal atom than the reacting one.", "r²SCAN+rVV10": -3.74, "HSE06-D3(BJ)": -3.95, "rev-vdW-DF2": -3.08, "RPBE": -2.04, "ωB97M-V": -4.02}, {"member": "bare bixbyite Sc₂O₃(111)", "note": "O* + SO₂Cl₂ → O–SO₂Cl* + Cl*. It's to the lowest product that was found, and not the path's own. In that product the ligand is mainly on another metal atom than the reacting one.", "r²SCAN+rVV10": -3.6, "HSE06-D3(BJ)": -3.82, "rev-vdW-DF2": -3.1, "RPBE": -2.1, "ωB97M-V": -3.78}, {"member": "bare bixbyite Y₂O₃(111)", "note": "O* + SO₂Cl₂ → O–SO₂Cl* + Cl*. It's to the lowest product that was found, and not the path's own. In that product the ligand is mainly on another metal atom than the reacting one. Its own record lists a doubt.", "r²SCAN+rVV10": -4.51, "HSE06-D3(BJ)": -4.74, "rev-vdW-DF2": -3.98, "RPBE": -3.11, "ωB97M-V": -4.71}, {"member": "bare monoclinic HfO₂(-111)", "note": "O* + SO₂Cl₂ → O–SO₂Cl* + Cl*. It's to the lowest product that was found, and not the path's own. In that product the ligand is mainly on another metal atom than the reacting one. Its own record lists a doubt.", "r²SCAN+rVV10": -3.42, "HSE06-D3(BJ)": -3.55, "rev-vdW-DF2": -2.82, "RPBE": -1.35, "ωB97M-V": -3.66}, {"member": "bare monoclinic WO₃(001)", "note": "O* + SO₂Cl₂ → O–SO₂Cl* + Cl*. HSE06-D3(BJ) is less sure here. Its own record lists a doubt.", "r²SCAN+rVV10": -1.22, "HSE06-D3(BJ)": -0.83, "rev-vdW-DF2": -0.77, "RPBE": 0.87}, {"member": "bare monoclinic ZrO₂(-111)", "note": "O* + SO₂Cl₂ → O–SO₂Cl* + Cl*. It's to the lowest product that was found, and not the path's own. Its own record lists a doubt.", "r²SCAN+rVV10": -3.46, "HSE06-D3(BJ)": -3.63, "rev-vdW-DF2": -2.89, "RPBE": -1.44, "ωB97M-V": -3.71}, {"member": "bare rutile SnO₂(110)", "note": "O* + SO₂Cl₂ → O–SO₂Cl* + Cl*. It's to the lowest product that was found, and not the path's own. Its own record lists a doubt.", "r²SCAN+rVV10": -3.05, "HSE06-D3(BJ)": -3.23, "rev-vdW-DF2": -2.42, "RPBE": -1.23, "ωB97M-V": -3.35}, {"member": "bare rutile TiO₂(110)", "note": "O* + SO₂Cl₂ → O–SO₂Cl* + Cl*. Its own record lists a doubt.", "r²SCAN+rVV10": -2.36, "HSE06-D3(BJ)": -2.57, "rev-vdW-DF2": -1.96, "RPBE": -0.76, "ωB97M-V": -2.53}, {"member": "bare wurtzite ZnO(10-10)", "note": "O* + SO₂Cl₂ → O–SO₂Cl* + Cl*.", "r²SCAN+rVV10": -3.12, "HSE06-D3(BJ)": -3.3, "rev-vdW-DF2": -2.63, "RPBE": -1.76}, {"member": "bare α-Al₂O₃(0001)", "note": "O* + SO₂Cl₂ → O–SO₂Cl* + Cl*. In its product 2 of the slab's own bonds to O have also parted. Its own record lists a doubt.", "r²SCAN+rVV10": -2.67, "HSE06-D3(BJ)": -2.78, "rev-vdW-DF2": -2.44, "RPBE": -1.87, "ωB97M-V": -2.79}, {"member": "bare α-MoO₃(010)", "note": "O* + SO₂Cl₂ → O–SO₂Cl* + Cl*. HSE06-D3(BJ) is less sure here. Its own record lists a doubt.", "r²SCAN+rVV10": 0.37, "HSE06-D3(BJ)": 0.39, "rev-vdW-DF2": 0.58, "RPBE": 1.65, "ωB97M-V": 0.58}, {"member": "bare β-Ga₂O₃(010)", "note": "O* + SO₂Cl₂ → O–SO₂Cl* + Cl*. It's on the prepared surface, which can rebuild to a lower form.", "r²SCAN+rVV10": -3.82, "HSE06-D3(BJ)": -4.01, "rev-vdW-DF2": -3.21, "RPBE": -2.27}]}]}